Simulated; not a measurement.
{"property": "nucleation of a metal on a surface: a small cluster, flat against heaped", "metal": "W", "atoms": 5, "substrate": "bare AlN(10-10)", "series": ["W clusters on bare AlN(10-10), by the number of atoms", "Clusters of 5 atoms on bare AlN(10-10), by the metal", "Clusters of 5 W atoms, by the substrate"], "slab": "The slab was cut from the bulk crystal, with 4 bilayers and a bare, relaxed back. The lowest 2 are held. Its cell has 96 atoms.", "method": "Plane-wave PAW DFT, with a dipole correction, a 2×2 k-mesh and 0.03 eV of Gaussian smearing, from which the energies are extrapolated to none. r²SCAN+rVV10 (cutoff 510 eV) chose the structures. PBEsol (510 eV) and rev-vdW-DF2 (510 eV) relaxed those again wherever they give a value, with no wider search. All are on r²SCAN+rVV10's lattice. In the DFT code each final energy had a search for lower electronic states with collinear spins, which doesn't try every magnetic order. There is no spin–orbit, zero-point or thermal term, and no vibrations were calculated. The free atom is in each method's lowest state, which needn't be the real atom's.", "search": "The learned potentials PET-MAD-S v1.6.0 and PET-OMat-S v1.0.0 (with D3) and a third one relaxed 490 random, grown and altered starts, and any that split or came within 4.3 Å of its periodic image was dropped. r²SCAN+rVV10 at 450 eV on a 1×1 k-mesh shifted off Γ began to relax 21 of their low structures, and went on with 7, of which 4 had the full settings. A potential also chose some of the relaxations' steps, but every structure here ends on DFT's own forces (at most 0.06 eV/Å, or 0.08 in the other relaxed methods).", "definitions": "A cluster is heaped if an atom sits on top of others, or stands over 1.2 Å above one and clearly further from the slab, so an upright one counts. Any other is called flat, and can be tilted, puckered or even three-dimensional. Either may be a saddle. One under which a bond of the slab has parted counts apart, as reacted. Reactions, alloying and defects weren't searched for. But for their difference, the energies are of the lower of flat and heaped, and a positive binding is a gain.", "known_errors": "This method missed our own marks against measurements. In r²SCAN+rVV10, dimers' binding on metals had a median error of 47% (0.09 eV; always guessing the measured median gives 34%), too strong in 6 of 14, with the right sign in 10 of 11 changes over 0.1 eV. Lone atoms' binding, nearly all on metals, had a median error of 26% (0.53 eV; always guessing the measured median gives 15%), too strong in 21 of 26, with the right sign in 48 of 62 changes over 0.1 eV. Whether the flat cluster of six is the lower gave the observed wetting in 50 of 59 pairs, and wrongly said 'wets' in 9 and 'does not wet' in 0, while guessing that metals alone are wetted gets 50. No nitride, silica or passivated face was among these. A search of twice the effort from another seed, on 25 random pairs of this sort, ended over 0.1 eV lower for 8 of 129 structures and as much higher for 1 (by at most 1.2 eV, or 11% of that one's binding against free atoms). It found 6 forms that the first hadn't, and missed 3. With a denser mesh (and a metal one layer thicker) or a wider sheet, the binding per atom of 12 clusters of four against free atoms moved by at most 0.09 eV (2%). Heaped less flat moved by at most 0.11 eV (10% of its mean size), but for one case whose new search missed the lowest heap, by 2.0 eV.", "doubts": ["Some of these results are doubtful; see the notes after them."], "energies_eV": {"heaped less flat, for the whole cluster (positive if flat is lower)": {"r²SCAN+rVV10": 0.54, "PBEsol": 0.54, "rev-vdW-DF2": 0.58}, "binding per atom, against lone adatoms": {"r²SCAN+rVV10": 2.28, "PBEsol": 2.49, "rev-vdW-DF2": 2.45}, "binding of the last atom, against a lone adatom": {"r²SCAN+rVV10": 3.27, "PBEsol": 3.76, "rev-vdW-DF2": 3.61}, "energy per atom over the bulk metal": {"r²SCAN+rVV10": 2.79, "PBEsol": 2.69, "rev-vdW-DF2": 2.53}, "binding per atom, against free atoms": {"r²SCAN+rVV10": 5.56, "PBEsol": 6.45, "rev-vdW-DF2": 6.2}, "binding against two clusters, of 3 and 2 atoms": {"r²SCAN+rVV10": 2.89, "PBEsol": 3.12, "rev-vdW-DF2": 2.89}}, "agreement_on_the_sign": {"heaped less flat, for the whole cluster (positive if flat is lower)": "all 3 methods agree", "binding per atom, against lone adatoms": "all 3 methods agree"}, "structures_in_r²SCAN+rVV10": {"surface_cell_ang": [[10.56, 0.0], [-4.69, 8.77]], "flat": {"shape": "planar", "raised_atoms": 0, "distances_between_neighbours_ang": [2.25, 2.27, 2.54, 2.57, 2.73, 2.75], "each_atom's_nearest_in_the_slab_ang": ["Al 2.67, Al 2.69", "N 1.98", "N 2.05", "N 1.97", "N 2.04"], "heights_over_the_clean_slab's_highest_atom_but_H_ang": [2.31, 1.79, 1.99, 1.78, 1.99], "largest_move_of_a_slab_atom_but_H_ang": 0.44, "bader_charge_e": 0.33, "atoms'_Hirshfeld_moments_muB": [0.7, 0.5, 0.4, -0.3, 0.5], "moment_of_the_cell_muB": 2.0, "highest_filled_and_lowest_empty_level_on_the_mesh_from_the_vacuum_eV": [-4.27, -3.96], "binding_within_the_cluster_lifted_off_and_frozen_eV": 14.71, "binding_of_that_frozen_cluster_to_the_slab_eV": 13.11, "distance_to_its_periodic_image_ang": 5.2, "atoms_from_its_middle_ang": ["W 0.02 -0.06 0.34", "W -2.13 1.57 -0.19", "W 2.08 -1.51 0.02", "W -0.11 2.61 -0.19", "W 0.13 -2.61 0.02"], "nearest_slab_atoms_ang": ["N 0.43 2.46 -2.08", "N -2.29 1.03 -2.08", "N 0.06 -3.35 -1.87", "N 2.75 -1.90 -1.87", "Al -1.31 -0.62 -1.91", "Al 1.26 0.73 -1.92", "Al -1.24 2.33 -2.91", "Al 1.13 -2.11 -2.83", "Al -3.69 3.71 -1.80", "Al -1.02 5.14 -1.79", "Al 1.55 3.79 -2.78", "Al -4.01 0.82 -2.78", "N 0.24 -0.45 -2.97"]}, "heaped": {"shape": "three-dimensional", "raised_atoms": 2, "distances_between_neighbours_ang": [2.31, 2.33, 2.43, 2.43, 2.48, 2.48, 2.49, 2.87, 2.87], "each_atom's_nearest_in_the_slab_ang": ["Al 3.47", "N 1.97", "N 1.97", "Al 3.16, Al 3.16, N 3.60", "N 4.79"], "heights_over_the_clean_slab's_highest_atom_but_H_ang": [3.07, 1.77, 1.77, 2.69, 4.34], "largest_move_of_a_slab_atom_but_H_ang": 0.27, "bader_charge_e": 0.31, "atoms'_Hirshfeld_moments_muB": [-0.3, -0.4, -0.4, -0.3, 0.1], "moment_of_the_cell_muB": -2.0, "highest_filled_and_lowest_empty_level_on_the_mesh_from_the_vacuum_eV": [-3.79, -3.2], "binding_within_the_cluster_lifted_off_and_frozen_eV": 19.03, "binding_of_that_frozen_cluster_to_the_slab_eV": 8.24, "distance_to_its_periodic_image_ang": 6.4, "atoms_from_its_middle_ang": ["W 0.83 -1.55 0.34", "W 1.16 0.48 -0.96", "W -1.04 -0.69 -0.96", "W -0.85 1.60 -0.04", "W -0.09 0.17 1.61"], "nearest_slab_atoms_ang": ["N -1.13 -1.23 -2.85", "N 1.65 0.26 -2.85", "Al 2.49 -1.44 -2.71", "Al -0.19 -2.86 -2.71", "Al -0.05 0.09 -3.68", "Al 0.09 3.02 -2.69", "Al -2.56 1.60 -2.69", "Al 2.77 1.57 -3.59", "Al -2.84 -1.43 -3.59"]}}, "lone_adatom": {"binding_against_the_free_atom_eV": {"r²SCAN+rVV10": 3.28, "PBEsol": 3.96, "rev-vdW-DF2": 3.75}, "in_r²SCAN+rVV10": {"each_atom's_nearest_in_the_slab_ang": ["N 2.07, N 2.07"], "heights_over_the_clean_slab's_highest_atom_but_H_ang": [1.47], "largest_move_of_a_slab_atom_but_H_ang": 0.33, "bader_charge_e": 0.04, "atoms'_Hirshfeld_moments_muB": [2.0], "moment_of_the_cell_muB": 2.0, "highest_filled_and_lowest_empty_level_on_the_mesh_from_the_vacuum_eV": [-4.02, -3.0]}}, "free_atom's_unpaired_electrons": {"r²SCAN+rVV10": 6.0, "PBEsol": 6.0, "rev-vdW-DF2": 6.0, "HSE06+D3(BJ)": 6.0}, "bulk_metal_cohesive_energy_eV": {"r²SCAN+rVV10": 8.35, "PBEsol": 9.14, "rev-vdW-DF2": 8.73}, "clean_slab_in_r²SCAN+rVV10": {"band_edges_from_the_vacuum_on_a_2x2_mesh_through_Gamma_eV": [-5.83, -2.68]}, "other_runs": "Those of the lone adatom, the clean slab and the other references are in this pair's record of two atoms, and each smaller cluster's in its own.", "notes_on_the_results": {"doubts": ["With 5 W a learned potential gave a lower structure that came too near its periodic image, such as an endless chain, so a larger cell may hold a lower and longer shape.", "The program questioned the state or energy of the heaped cluster of 4 in HSE06+D3(BJ) (dispersion_reference_change)."]}, "run_times": ["relaxations with a learned potential, and not DFT, 5 runs (101 atoms): 1 to 23 s each on one shared H100.", "search for a cluster's structures on the learned potential PET-MAD-S v1.6.0 (101 atoms): 486 s on 8 vCPUs (Intel Xeon).", "search for a cluster's structures on the learned potential PET-OMat-S v1.0.0 (101 atoms): 845 s on 8 vCPUs (AMD EPYC).", "r²SCAN+rVV10 points of a first look at a cluster, in the DFT code, 11 runs (101 atoms): 176 to 457 s each on 8 vCPUs (AMD EPYC, Intel Xeon).", "r²SCAN+rVV10 points of a first look at a cluster (first steps chosen on PET-MAD-S v1.6.0, corrected to them), in the DFT code, 4 runs (101 atoms): 248 to 403 s each on 8 vCPUs (AMD EPYC).", "r²SCAN+rVV10 points of a first look at a cluster (first steps chosen on PET-OMat-S v1.0.0, corrected to them), in the DFT code, 6 runs (101 atoms): 186 to 294 s each on 8 vCPUs (AMD EPYC, Intel Xeon).", "r²SCAN+rVV10 points that relax a cluster (first steps chosen on PET-OMat-S v1.0.0, corrected to them), in the DFT code, 2 runs (101 atoms): 256 to 336 s each on 8 vCPUs (AMD EPYC).", "r²SCAN+rVV10 points that relax a cluster, in the DFT code, 5 runs (101 atoms): 104 to 260 s each on 8 vCPUs (AMD EPYC, Intel Xeon).", "r²SCAN+rVV10 points that relax a cluster, with the search for lower states, in the DFT code, 3 runs (101 atoms): 386 to 1,247 s each on 16 vCPUs (AMD EPYC).", "r²SCAN+rVV10 points that relax a cluster, with the search for lower states (first steps chosen on PET-OMat-S v1.0.0, corrected to them), in the DFT code (101 atoms): 1,300 s on 16 vCPUs (AMD EPYC).", "PBEsol points that relax a cluster, with the search for lower states (first steps chosen on PET-OMat-S v1.0.0, corrected to them), in the DFT code (101 atoms): 568 s on 16 vCPUs (AMD EPYC).", "rev-vdW-DF2 points that relax a cluster, with the search for lower states (first steps chosen on PET-OMat-S v1.0.0, corrected to them), in the DFT code (101 atoms): 391 s on 16 vCPUs (AMD EPYC).", "r²SCAN+rVV10 single points of a cluster lifted off its slab, with the search for lower states, in the DFT code, 2 runs (5 atoms): 228 to 416 s each on 8 vCPUs (AMD EPYC).", "PBEsol points that relax a cluster, with the search for lower states, in the DFT code (101 atoms): 303 s on 16 vCPUs (Intel Xeon).", "rev-vdW-DF2 points that relax a cluster, with the search for lower states, in the DFT code (101 atoms): 308 s on 16 vCPUs (AMD EPYC)."]}